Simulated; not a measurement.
{"material": "Fd-3m ZrW₂(110) on P-4m2 Si₃Ge(112) [diamond structure (110)]", "family": "metals on semiconductors and insulators", "design": {"substrate": "Si3Ge", "film": "ZrW2", "fit": 1}, "method": "One abrupt interface between two stoichiometric slabs in vacuum, at 0 K, with the film strained to the substrate. Indices are on the axes of each space group's standard setting. Each crystal was relaxed beforehand in r²SCAN+rVV10 in VASP. The learned potential PET-MAD ranked its faces and endings, and with D3 chose the arrangement, and but for magnetic metals and some other magnets set the film's thinning and inner displacements and each slab's far face, which DFT holds as they are. r²SCAN+rVV10 in our DFT code (PAW, 480 eV, dipole correction) relaxed up to 6 Å on each side of the interface, and the same atoms of each slab alone, for up to three pairs of endings. The values are those of the pair with the highest work of separation less the cost of its two cuts, which is the potential's less what the bare slabs gain in DFT. Band edges are those of the unstrained bulk crystals in HSE06, plus any spin–orbit shift from r²SCAN in VASP, lined up by the atoms' potentials in each slab's middle, and followed to the interface along any field there.", "check_against_measurements": {"summary": "The barriers were compared with published measurements on 249 pairs, whatever face was measured and with a pair's two barriers related by its measured gap, and were 0.45 eV off for electrons and 0.53 for holes (root mean square), with the largest misses on wide gaps. Their differences between two substrates under one metal beat predicting none, though for electrons only narrowly without the gaps of over 5 eV, but those between two metals on one substrate didn't: they were 0.44 eV off against 0.38, though 70% of those measured at 0.2 eV or more had the right sign. The works were compared with those of 62 pairs, mostly from liquid drops on ceramics or glass and then raised by 28% (the median by which the solid metals' calculated surface energies exceed their liquids' measured surface tensions), and were 0.76 J/m² too high on average, most of all on nitrides, SiC and diamond, and their differences were worse than predicting none (1.04 against 0.54 J/m²). The dipole is unchecked. Where two metals' barriers were calculated to differ by 0.65 eV or more, the measured difference was typically a third of that, so a ranking of metals is the calculation's, and may not hold in real contacts. The 25 electron barriers that were calculated at 0.6 eV or less, with 1.5 eV or more for holes, were 0.5 eV too low on average. About a fifth of the library was added after this comparison: most of its magnets, ordered alloys and semimetals, every crystal of over 24 atoms, and those with Pr, Nd or a noble gas. Eleven electron barriers with those metals, seven of them Cr's, were then 0.77 eV off, or 0.43 without Cr on BN, which was 2.2 eV too low. Three more were stopped unfinished.", "properties": {"electron barrier": {"bar": "missed, with an error in a change of substrate of 0.63 eV, against a bar of 0.40 and 1.31 for predicting no change", "least_change_taken_as_resolved": "0.65 eV"}, "hole barrier": {"bar": "missed, with an error in a change of substrate of 0.80 eV, against a bar of 0.40 and 1.71 for predicting no change", "least_change_taken_as_resolved": "0.8 eV"}}, "failed": {"a barrier's change between two metals on one substrate": "an error of 0.44 eV, against a bar of 0.40 and 0.38 for predicting no change", "work of separation": "an error in a change of 1.04 J/m², against a bar of 0.45 and 0.54 for predicting no change"}}, "known_limit": "Against measurements of liquid metals on crystals with a gap, this method's works of separation did worse than predicting no change. They are those of ideal, clean faces, and can be many times the measured ones, above all on diamond, SiC and nitrides.", "warnings": ["Si₃Ge is a small ordered cell, which stands for a crystal whose mixed atoms are usually disordered. Its gap and band edges may differ from a random one's by a few tenths of an eV.", "Nothing tests how far the two crystals would react in time, or whether this interface could be grown. Other faces, endings or oxygen contents can give very different values."], "caution": "Some of these results are doubtful; see the notes after them.", "substrate": {"formula": "Si3Ge", "space_group": "P-4m2", "lattice_lengths_A": [3.868, 3.868, 5.496], "face": "(112)", "cells_in_the_ending": 1, "outer_planes_before_relaxing": "Si₃Ge, Si₃Ge at 2.0 Å", "on_the_relaxed_bare_face": "each element's outermost atom lies at a depth of 0.0 Å for Ge and 0.3 Å for Si", "hse06_gap_eV": 0.82, "r2scan_rvv10_gap_without_spin_orbit_coupling_eV": 0.47, "spin_orbit_coupling_included": true, "bare_ionisation_energy_eV": 5.25, "bare_electron_affinity_eV": 4.43}, "film": {"formula": "ZrW2", "space_group": "Fd-3m", "lattice_lengths_A": [7.607, 7.607, 7.607], "face": "(110)", "cells_in_the_ending": 1, "outer_planes_before_relaxing": "W₂, Zr₂W₂ at 1.3 Å, W₂ at 2.7 Å", "on_the_relaxed_bare_face": "each element's outermost atom lies at a depth of 0.0 Å for W and 1.2 Å for Zr", "note": "The lattice lengths are the unstrained crystal's, and the bare levels the strained film's.", "bare_work_function_eV": 3.75}, "fit": "1 cell of ZrW₂(110) on 1 of Si₃Ge(112), with [1-10] along [1-10], in 42.4 Å² and 82 atoms; the film is strained by +1.9% and +1.7% in the plane and −1.2% along its normal", "values": {"electron_barrier_eV": 0.22, "hole_barrier_eV": 0.6, "work_of_separation_J_per_m2": 4.67, "shortest_distance_across_A": 2.4, "interface_dipole_eV": -0.9}, "standard_errors": {"work_of_separation_J_per_m2": 0.04, "electron_barrier_eV": 0.27, "hole_barrier_eV": 0.27, "interface_dipole_eV": 0.2, "shortest_distance_across_A": 0.02}, "definitions": {"electron_barrier_eV": "The substrate's conduction edge less the Fermi level.", "hole_barrier_eV": "The Fermi level less the substrate's valence edge.", "work_of_separation_J_per_m2": "The energy to part the interface into two relaxed slabs, with the film still strained.", "shortest_distance_across_A": "The shortest distance between an atom of the substrate and one of the film.", "interface_dipole_eV": "How far joining raises the film's levels against the substrate's, from where a common vacuum level puts them.", "standard_errors": "Rough allowances for tied endings, a field in a slab, charge in r²SCAN's bands or a semimetal's gap on the k-mesh. They aren't statistical, and leave out the method's own error."}, "search": ["the learned potential PET-MAD, with D3's dispersion, relaxed 32 placings of 3 pairs of endings, and has a work of separation of 4.76 J/m² for this one", "Si₃Ge ends, before relaxing and in one cell of its face, in Si₃Ge, Si₃Ge at 2.0 Å", "ZrW₂ ends, before relaxing and in one cell of its face, in W₂, Zr₂W₂ at 1.3 Å, W₂ at 2.7 Å", "Si₃Ge's indices are on its ordered cell's axes, and its (112) is the (110) face of its parent diamond structure", "the far face of Si₃Ge, away from the interface, is capped with hydrogen, which the count of atoms includes"], "other_endings": ["in the same DFT with ZrW₂ ending in W, Zr₂W₂ at 1.3 Å, W₂ at 2.7 Å (the cut goes through a plane of W₂, and leaves it partly filled, with W), which ranks 0.07 J/m² behind: electron barrier 0.57 eV, hole barrier 0.25 eV, dipole −0.88 eV and work of separation 4.58 J/m², with a bare work function of 4.12 eV for ZrW₂ and W–Si nearest across (its joined cell's furthest atom, of Si, moved 1.99 Å; less sure, for states deep in a bare slab's gap, a rearranged joined cell and the start of a reaction or of mixing)", "in the same DFT with ZrW₂ ending in Zr₂W₂, W₂ at 1.3 Å, Zr₂W₂ at 2.7 Å, which ranks 0.44 J/m² behind: electron barrier 0.53 eV, hole barrier 0.29 eV, dipole −0.99 eV and work of separation 4.20 J/m², with a bare work function of 3.97 eV for ZrW₂ and W–Si nearest across (its joined cell's furthest atom, of Si, moved 1.10 Å; less sure, for states deep in a bare slab's gap)", "another pair of endings ties with the first, in this ranking or in the potential's alone, so its values could have come first"], "bonding": "shortest distance across 2.40 Å (W–Si, the film's atom first); contacts within 1.17 times their covalent radii and 0.7 Å of both atoms' shortest: W–Si 21.2 per nm² at 2.40–2.88 Å, W–Ge 11.8 per nm² at 2.61–2.91 Å, Zr–Si 11.8 per nm² at 2.69–2.99 Å, Zr–Ge 2.4 per nm² at 3.04 Å", "structure": {"cell_A": [[5.47, 0.0, 0.0], [0.0, 7.754, 0.0], [0.0, 0.0, 50.4]], "symbols": "Si Ge Si Si Si Ge Si Si Si Ge Si Si Si Ge Si Si Si Ge Si Si Si Ge Si Si Si Ge Si Si Si Ge Si Si Si Ge Si Si Si Ge Si Si Si Ge Si Si Si Ge Si Si H H H H Zr Zr W W W W Zr Zr W W W W Zr Zr W W W W Zr Zr W W W W Zr Zr W W W W", "substrate_atoms": 52, "positions_from_the_learned_potential_A": [[1.41, 3.8, 8.86], [2.72, 5.78, 8.88], [2.72, 1.87, 8.9], [1.35, 7.72, 8.9], [4.11, 1.85, 10.78], [0.01, 3.82, 10.79], [5.47, 7.69, 10.81], [4.1, 5.77, 10.82], [1.37, 7.66, 12.72], [2.73, 1.87, 12.74], [2.74, 5.75, 12.74], [1.37, 3.84, 12.76], [4.1, 5.72, 14.65], [0.0, 7.68, 14.67], [0.0, 3.8, 14.67], [4.1, 1.89, 14.69], [1.37, 3.79, 16.59], [2.74, 5.75, 16.61], [2.74, 1.88, 16.61], [1.37, 7.71, 16.63], [4.1, 1.86, 18.53], [0.0, 3.82, 18.55], [0.0, 7.7, 18.55], [4.1, 5.78, 18.57], [1.37, 7.69, 20.47], [2.74, 1.89, 20.49], [2.74, 5.77, 20.49], [1.37, 3.85, 20.51], [4.1, 5.76, 22.41], [0.0, 7.72, 22.43], [0.0, 3.84, 22.43], [4.1, 1.92, 22.45], [1.37, 3.83, 24.35], [2.74, 5.79, 24.37], [2.74, 1.91, 24.37], [1.37, 7.75, 24.38], [4.1, 1.92, 26.3], [0.03, 3.83, 26.34], [5.41, 7.74, 26.23], [4.15, 5.79, 26.28], [1.35, 7.63, 28.05], [2.78, 1.75, 28.28], [2.77, 5.79, 28.13], [1.28, 4.02, 28.39], [3.54, 5.92, 30.33], [0.52, 7.64, 30.24], [4.74, 2.88, 30.2], [2.09, 2.89, 30.35], [0.53, 3.8, 7.66], [3.62, 5.8, 7.64], [3.58, 1.84, 7.67], [0.48, 7.72, 7.68], [0.68, 1.85, 42.74], [3.42, 3.89, 42.74], [4.79, 6.75, 42.76], [2.05, 6.75, 42.76], [3.42, 0.93, 41.67], [0.69, 4.81, 41.67], [3.42, 5.8, 40.28], [0.68, 7.69, 40.28], [2.05, 2.87, 40.31], [4.78, 2.87, 40.31], [0.68, 4.81, 38.94], [3.42, 0.94, 38.94], [0.68, 1.91, 37.63], [3.41, 3.84, 37.63], [4.78, 6.75, 37.62], [2.05, 6.75, 37.63], [3.41, 0.94, 36.3], [0.68, 4.81, 36.3], [3.42, 5.79, 34.98], [0.68, 7.71, 34.97], [2.05, 2.87, 34.95], [4.78, 2.87, 34.96], [0.69, 4.81, 33.63], [3.41, 0.94, 33.63], [0.66, 1.87, 32.41], [3.44, 3.9, 32.42], [4.79, 6.75, 32.4], [2.05, 6.75, 32.3], [3.45, 0.91, 30.91], [0.63, 4.79, 30.88]], "relaxed_positions_A": [[1.41, 3.8, 8.86], [2.72, 5.78, 8.88], [2.72, 1.87, 8.9], [1.35, 7.72, 8.9], [4.11, 1.85, 10.78], [0.01, 3.82, 10.79], [5.47, 7.69, 10.81], [4.1, 5.77, 10.82], [1.37, 7.66, 12.72], [2.73, 1.87, 12.74], [2.74, 5.75, 12.74], [1.37, 3.84, 12.76], [4.1, 5.72, 14.65], [0.0, 7.68, 14.67], [0.0, 3.8, 14.67], [4.1, 1.89, 14.69], [1.37, 3.79, 16.59], [2.74, 5.75, 16.61], [2.74, 1.88, 16.61], [1.37, 7.71, 16.63], [4.1, 1.86, 18.53], [0.0, 3.82, 18.55], [0.0, 7.7, 18.55], [4.1, 5.78, 18.57], [1.37, 7.69, 20.47], [2.74, 1.89, 20.49], [2.74, 5.77, 20.49], [1.37, 3.85, 20.51], [4.1, 5.76, 22.41], [0.0, 7.72, 22.43], [0.0, 3.84, 22.43], [4.1, 1.92, 22.45], [1.37, 3.83, 24.35], [2.74, 5.79, 24.37], [2.74, 1.91, 24.37], [1.37, 7.75, 24.38], [4.09, 1.92, 26.31], [0.04, 3.84, 26.35], [5.41, 7.74, 26.24], [4.15, 5.79, 26.27], [1.34, 7.64, 28.08], [2.73, 1.8, 28.29], [2.78, 5.81, 28.14], [1.31, 4.02, 28.4], [3.53, 5.98, 30.34], [0.46, 7.43, 30.27], [4.72, 2.82, 30.26], [2.02, 2.82, 30.41], [0.53, 3.8, 7.66], [3.62, 5.8, 7.64], [3.58, 1.84, 7.67], [0.48, 7.72, 7.68], [0.65, 1.81, 42.81], [3.39, 3.85, 42.8], [4.76, 6.71, 42.83], [2.02, 6.71, 42.83], [3.39, 0.89, 41.74], [0.66, 4.76, 41.73], [3.39, 5.76, 40.35], [0.65, 7.65, 40.35], [2.02, 2.83, 40.38], [4.75, 2.83, 40.38], [0.65, 4.76, 39.01], [3.39, 0.89, 39.01], [0.65, 1.87, 37.7], [3.38, 3.79, 37.7], [4.75, 6.71, 37.69], [2.02, 6.71, 37.69], [3.39, 0.89, 36.37], [0.65, 4.77, 36.37], [3.39, 5.76, 35.05], [0.65, 7.65, 35.04], [2.02, 2.83, 35.04], [4.75, 2.83, 35.05], [0.66, 4.75, 33.69], [3.38, 0.91, 33.69], [0.63, 1.77, 32.46], [3.4, 3.88, 32.47], [4.75, 6.69, 32.48], [2.02, 6.69, 32.36], [3.42, 0.91, 30.97], [0.58, 4.7, 30.92]], "largest_force_eV_per_A": 0.021}, "notes_on_the_results": {"warnings": ["Alone, the slab of Si₃Ge has states deep in its gap, as a face that isn't fully reconstructed does. Its bare levels, the dipole and the work may therefore be far from a real surface's, and so may the line-up where the crystals hardly bond.", "The Fermi level has reached r²SCAN's own conduction band, whose carriers hold it back, so the barriers are less sure. The edges are read just behind the relaxed atoms.", "The joined cell has rearranged, moving an atom of Si in Si₃Ge by 2.3 Å, and another search could end elsewhere."]}, "run_times": ["structure search with the learned potential PET-MAD and D3 (82 atoms): 289 s on 16 vCPUs (AMD EPYC).", "r²SCAN+rVV10 potentials and edges of a bulk crystal in our DFT code (4 atoms): 4 s on 16 vCPUs (AMD EPYC).", "HSE06 band edges of a bulk crystal in our DFT code (4 atoms): 7 s on 16 vCPUs (AMD EPYC).", "r²SCAN+rVV10 relaxation of a slab in our DFT code, 7 runs (30 to 82 atoms): 59 to 263 s each on 16 vCPUs (AMD EPYC).", "r²SCAN+rVV10 single point of a slab in our DFT code, 7 runs (30 to 82 atoms): 23 to 146 s each on 16 vCPUs (AMD EPYC, Intel Xeon)."]}